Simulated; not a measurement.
{"property": "local vibrational modes of a defect", "host": "wurtzite AlN", "formula": "AlN", "defect": "an interstitial Al", "symbol": "Al_i", "charge": "0", "space_group_of_the_host": "P6_3mc", "series": ["Local modes of an interstitial atom in wurtzite AlN", "Local modes of Al_i in wurtzite AlN, by charge", "Local modes of Al_i(0) across hosts"], "method": "Every value is calculated by DFT, and not measured, in the plane-wave PAW program VASP 6.6.1, and is in the meta-GGA r²SCAN unless it's under another method's name. The cell has 160 sites, on the lattice of r²SCAN in our DFT code, with one mean-value k-point, a cutoff of 500 eV and the PAW files Al and N_GW_new. Each run began with a rough one in PBEsol. The form and spin that it starts from were the lowest at this charge in HSE06, in a search of many sites, shapes and spins in our DFT code, in which this charge is stable for some Fermi levels. That leaves out states whose carrier spreads into the host's bands. Such a search misses a lower form in about 4% of cases. r²SCAN relaxed that start, and moved the light atom (Al#1) by ±0.02 Å along three axes. The other force constants began as the perfect supercell's in r²SCAN, with guessed springs for new bonds. Those that a local mode needs were then calculated, by further moves along it, until at least 95% of it lay along calculated moves. That analysis is by our own code. To compare methods, r²SCAN, the screened hybrid HSE06 and the GGAs PBEsol and RPBE were each set to relax the defect in a cell of 72 sites with one k-point, and to move one light atom there along its stiffest axis. All keep that one lattice. Each method's own would change its values. There is no dispersion term, spin–orbit coupling, temperature or zero-point expansion of the lattice.", "lab_check": "For modes of heavier atoms, r²SCAN passed a check against 45 measured lines in semiconductors, with none in an oxide. It found no mode for one. Its harmonic values of the rest were 2.0% off on average and 9% at worst, and its changes between defects in one host were 8% off, with the right sign in 269 of the 270 that were over 3%. HSE06 was about 2% off, and PBEsol and RPBE 3 to 4% too low. Over both H and heavier atoms, 45 isotope shifts were 4.6% off. Most of the measured lines were read in abstracts, reviews and tables, and no mode in a gap of the host's bands was among them.", "known_error": "Most defects' modes in such crystals differ by under 3% between this cell and a smaller one. But among those for which the smaller was given up, as here, they differed by up to 15%, and no cell larger than this one was tried. Harder PAW files at 950 eV changed 115 defects' modes by 0.5% on average and 7% at most. Moving every atom changed three defects' by at most 0.2%. A mode near a band's edge can count as local in one cell and not in another, and one can be missed if it's weakly localised, above all in a gap, or if it lies mostly on a displaced neighbour. Under 1,000 cm⁻¹ HSE06's values, which come from its forces, are now and then rough. ", "definitions": "A local mode here lies outside the perfect crystal's phonon bands (over 1% above their top, or in a gap and 2.5% clear of them), and has at least 30% of its kinetic energy on the light atoms and their neighbours. The defect's other atoms may have modes of their own, which are given apart, and only where they were calculated and lie over 2% above the bands. The point group is that of the atoms within about 3 Å of the defect, to 0.05 Å. Modes that it makes degenerate are given as one, at their mean, since the cell's shape and its k-points can split them, and can lower the point group too. Wavenumbers are harmonic unless they're called anharmonic, and are for each element's commonest isotope. Whether a mode shows in infrared absorption or Raman scattering isn't calculated. A light atom's force constants and own wavenumbers are with every other atom held, along its three principal axes, and aren't lines of a spectrum. Its quartiles are those of the wavenumbers among which its kinetic energy along that axis is shared once all atoms move. Inside the host's bands these are rough, since they rest mostly on the perfect crystal's force constants, and are no sharp lines. A small v is a vacancy.", "notes": ["In the search this charge was stable over less than 0.15 eV of Fermi levels in HSE06, so it may not occur in equilibrium.", "A smaller cell, of 72 sites, was tried first and given up. A light atom's bond came out 1.6% off the search's."], "structure_in_r²SCAN": {"shape": "One Al lies between the sites, with 3 N at 1.85 to 1.99 Å and 6 Al at 2.30 to 2.56 Å. Of the host's other atoms, these have drawn together: Al–N from 3.08 to 2.12 Å. Of the host's other atoms, these have drawn apart: Al–N from 1.90 to 3.24 Å.", "point_group": "Cs", "atoms_Å": {"Al#1": "0.000 0.000 0.000", "N#2": "-0.001 1.237 1.380", "N#3": "-1.496 -1.187 0.573", "N#4": "1.500 -1.185 0.571", "Al#5": "0.005 1.348 -1.858", "Al#6": "1.783 0.545 1.447", "Al#7": "-1.782 0.542 1.451", "Al#8": "-1.470 -1.246 -1.548", "Al#9": "1.473 -1.243 -1.550", "Al#10": "0.002 -2.266 1.201"}, "largest_force_left_eV/Å": 0.005}, "electrons_in_r²SCAN": {"net_spin_μB": 1, "moments_in_the_atoms'_spheres_μB": {"N#2": 0.05, "Al#5": 0.05}, "least_gap_within_one_spin_at_the_k_point_eV": 1.33, "energies_of_other_net_spins_above_it_unrelaxed_with_72_sites_and_one_k_point_eV": {"3 μB": 2.04}}, "top_of_the_host's_phonon_bands_in_r²SCAN": "898 cm⁻¹, from the force constants of a perfect cell of 160 sites. Those lack the long-range field of the longest longitudinal optical waves, which may lie higher, or in a gap. Without that field a gap among the optical bands can also close, and a mode in it then isn't listed.", "local_modes": "In r²SCAN none was found about Al#1, whose motion is shared among the host's own modes, or only weakly localised.", "light_atoms_in_r²SCAN": [{"atom": "Al#1", "neighbours_Å": {"N#2": 1.854, "N#3": 1.994, "N#4": 1.995, "Al#5": 2.296, "Al#6": 2.36, "Al#7": 2.361, "Al#8": 2.472, "Al#9": 2.473, "Al#10": 2.564}, "principal_axes": [{"axis": "0.00 0.25 0.97", "force_constant_eV/Å²": 31.2, "own_wavenumber_cm⁻¹": 561, "quartiles_cm⁻¹": [340, 560, 680]}, {"axis": "1.00 0.02 0.00", "force_constant_eV/Å²": 18.9, "own_wavenumber_cm⁻¹": 436, "quartiles_cm⁻¹": [240, 390, 550]}, {"axis": "-0.02 0.97 -0.25", "force_constant_eV/Å²": 15.7, "own_wavenumber_cm⁻¹": 398, "quartiles_cm⁻¹": [200, 320, 510]}]}], "own_wavenumber_of_Al#1_along_its_stiffest_axis": {"by_method_with_72_sites_and_one_k_point_cm⁻¹": {"r²SCAN": 560, "HSE06": 556, "PBEsol": 544, "RPBE": 551}, "methods'_range_as_%_of_their_mean": 2.8}, "bonds_by_method_with_72_sites_and_one_k_point_Å": {"Al#1–N#2": {"r²SCAN": 1.853, "HSE06": 1.852, "PBEsol": 1.854, "RPBE": 1.853}}, "host_crystal": {"primitive_cell_Å": ["3.1071 0.0000 0.0000", "-1.5536 2.6908 0.0000", "0.0000 0.0000 4.9789"], "supercell_matrices": {"160 sites": [[-4, 0, 0], [1, -2, 2], [2, 5, 0]], "72 sites": [[-3, -1, -1], [3, 1, -1], [0, -3, 1]]}}, "run_times": ["r²SCAN relaxation, force constants and local modes, in VASP, in the small cell (73 atoms): 3,867 s on 16 vCPUs (AMD EPYC).", "r²SCAN relaxation, force constants and local modes, in VASP, in the main cell (161 atoms): 5,577 s on 16 vCPUs (Intel Xeon).", "r²SCAN relaxation and displacements, in VASP, in the small cell (73 atoms): 712 s on 16 vCPUs (Intel Xeon).", "HSE06 relaxation and displacements, in VASP, in the small cell (73 atoms): 945 s on 32 vCPUs (Intel Xeon).", "PBEsol relaxation and displacements, in VASP, in the small cell (73 atoms): 400 s on 16 vCPUs (Intel Xeon).", "RPBE relaxation and displacements, in VASP, in the small cell (73 atoms): 443 s on 16 vCPUs (AMD EPYC).", "r²SCAN single point at another spin, in VASP, in the small cell (73 atoms): 102 s on 16 vCPUs (Intel Xeon)."]}